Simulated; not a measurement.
{"formula": "YGeF7", "space_group": "P2_1/c", "property": "Bader charges", "method": {"name": "r²SCAN, with Bader's analysis of the density", "program": "our DFT code", "known_error": "In our tests on over 100 crystals, our DFT code's and VASP's mean charges of an element differed by 0.01 e in the median, and by about 0.3 e at most, in perchlorates, where our DFT code's match a calculation with all the electrons."}, "notes": ["A Bader charge is not an oxidation state: in a salt it's usually smaller, and in an alloy it also counts how the atoms share the space.", "Our own script averages the atoms' charges, and gives any maximum of the density on a bond between two like atoms of a non-metal or metalloid to those atoms.", "The remaining notes are on the crystal's structure and ground state.", "The gap of a halide in r²SCAN is typically 25 to 35% too narrow, by our tests."], "caution": "The crystal's structure or ground state is in some doubt; see the notes after the results.", "structure": {"cell": {"a": 8.625, "b": 5.324, "c": 11.562, "beta": 118.06}, "sites": [["Y", "4e", 0.189, 0.2391, 0.2636], ["Ge", "4e", 0.2746, 0.7423, 0.0428], ["F", "4e", 0.0352, 0.606, 0.7258], ["F", "4e", 0.0394, 0.7383, 0.9526], ["F", "4e", 0.2612, 0.5531, 0.1678], ["F", "4e", 0.2724, 0.0182, 0.1315], ["F", "4e", 0.2827, 0.042, 0.4604], ["F", "4e", 0.2923, 0.5665, 0.4217], ["F", "4e", 0.4904, 0.2301, 0.3635]], "relaxed_in": "r²SCAN", "starting_structure": "a guess, made by putting other elements into another crystal's structure, and relaxing or resizing it with learned potentials"}, "values": {"mean_charges_e": {"Y": 2.46, "Ge": 2.84, "F": -0.76}, "mean_basin_volumes_Å3": {"Y": 11.8, "Ge": 5.4, "F": 13.9}}, "ground_state": {"method": "r²SCAN", "program": "our DFT code", "energy_above_hull_meV_per_atom": 0, "magnetic_order": "none"}, "notes_on_the_results": {"notes": ["The basins leave out 2% of the cell, where the density is under 0.001 electrons per bohr³.", "The remaining notes are on the crystal's structure and ground state.", "Learned potentials relaxed some other structures of this formula and put them higher, and DFT didn't calculate them, so one may still be lower."]}, "run_times": {"this_property": ["Our DFT code, r²SCAN single point with Bader charges (36 atoms, 96 k-points): 22 s on 16 vCPUs (AMD EPYC)."]}}